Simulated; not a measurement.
{"formula": "BaAsSe2F", "space_group": "P-1", "property": "orbital make-up of the electronic states", "method": {"name": "r²SCAN+rVV10, with Löwdin's projections of the states", "program": "our DFT code", "known_error": "In our tests on 61 crystals, our DFT code and VASP agreed within 0.05 eV on a centre and 1 point on a share nine times in ten, but another choice of orbitals often changes a share by 10 to 60% of itself, and typically moves a centre by 0.1 eV, or by 0.3 for an early metal's d and 0.7 for a metal's p."}, "notes": ["Our DFT code projects the states on free atoms' orbitals, made orthogonal by Löwdin's method, and our own script averages over energy, so counts and shares are approximate.", "A shell's centre is the mean energy of the middle 80% of its filled states, over all its element's atoms, and its marks are the means around their 10% and 90% points. Its count includes its share of the bonds, so a formally empty shell has one too.", "What a shell has below the lowest energy that is counted, as in the 2s bands of N, O and F, is left out, so its count can be short.", "Energies are from the valence-band top, and states are counted down to −12 eV, or −17 for Ba 5p and As 4s. A shell may have gaps between its marks, so its centre is a mean and needn't be a level. Weight in a distant band can pull a mark far out, and the centre too.", "The shares of the highest filled and the lowest empty state are means over any states that are degenerate with them. Those within 0.3 eV can differ, since a flatter band nearby can outweigh that state.", "The rest of the states lies in shells that aren't named, such as most elements' outer s, or in no orbital, as between the atoms. Most metals' empty p shells aren't projected on, so their neighbours' counts and shares take in part of that weight.", "The empty d shell of Ba is projected on for the shares, and not for the counts.", "The d shell of Ba is wide enough to take in part of the neighbours' states, so its weight in the filled states can be too high.", "These states are calculated without spin–orbit coupling, which would split Ba 5p and Se 4p.", "The remaining notes are on the crystal's structure and ground state.", "The gap in r²SCAN+rVV10 is typically 20 to 30% too narrow, by our tests."], "structure": {"cell": {"a": 6.133, "b": 6.32, "c": 13.485, "alpha": 85.13, "beta": 85.75, "gamma": 89.53}, "sites": [["Ba", "2i", 0.2286, 0.4753, 0.1121], ["Ba", "2i", 0.2719, 0.014, 0.8901], ["As", "2i", 0.2574, 0.6389, 0.6267], ["As", "2i", 0.2501, 0.9799, 0.3727], ["Se", "2i", 0.1415, 0.3481, 0.392], ["Se", "2i", 0.2118, 0.9585, 0.202], ["Se", "2i", 0.285, 0.5291, 0.7957], ["Se", "2i", 0.3445, 1.0137, 0.6264], ["F", "2i", -0.0002, 0.751, 0.0026], ["F", "2i", 0.4993, 0.2557, 0.9967]], "relaxed_in": "r²SCAN+rVV10", "starting_structure": "a guess, made by putting other elements into another crystal's structure, and relaxing or resizing it with learned potentials"}, "values": {"filled_shells": {"Ba 5p": {"electrons_per_atom": 6.0, "centre_eV": -11.53, "lower_mark_eV": -12.0, "upper_mark_eV": -10.5}, "As 4s": {"electrons_per_atom": 1.8, "centre_eV": -10.25, "lower_mark_eV": -14.3, "upper_mark_eV": -3.4}, "As 4p": {"electrons_per_atom": 2.5, "centre_eV": -3.12, "lower_mark_eV": -5.1, "upper_mark_eV": -1.2}, "Se 4p": {"electrons_per_atom": 4.6, "centre_eV": -1.74, "lower_mark_eV": -4.8, "upper_mark_eV": -0.3}, "F 2p": {"electrons_per_atom": 5.8, "centre_eV": -4.11, "lower_mark_eV": -4.5, "upper_mark_eV": -3.7}}, "shares_within_0.3_eV_of_the_valence_band_top_percent": {"Se 4p": 84, "As 4p": 6, "Ba 5d": 4, "As 4s": 3, "F 2p": 1, "the rest": 2}, "shares_within_0.3_eV_of_the_conduction_band_bottom_percent": {"As 4p": 46, "Se 4p": 35, "As 4s": 5, "Ba 5d": 4, "the rest": 10}, "shares_of_the_highest_filled_state_percent": {"Se 4p": 88, "As 4p": 4, "Ba 5d": 3, "As 4s": 2, "F 2p": 1, "the rest": 2}, "shares_of_the_lowest_empty_state_percent": {"As 4p": 45, "Se 4p": 35, "As 4s": 6, "Ba 5d": 3, "the rest": 10}}, "ground_state": {"method": "r²SCAN+rVV10", "program": "our DFT code", "energy_above_hull_meV_per_atom": 0, "magnetic_order": "none"}, "notes_on_the_results": {"notes": ["The highest energy at which Ba 5p holds most of the states is −11.15 eV, and the next band begins 1.15 eV above that."]}, "run_times": {"this_property": ["Our DFT code, r²SCAN+rVV10 single point with density of states, 2 runs (20 atoms, 48 k-points, 405-point k-mesh for the density of states): 1.7 to 2.2 min each on 16 vCPUs (AMD EPYC).", "Of these, the runs added for the analysis of the shells (methods run: r²SCAN+rVV10) used 35 vCPU-minutes.", "Of these, the runs added for the analysis of the band edges (methods run: r²SCAN+rVV10) used 27 vCPU-minutes.", "A calculation may also rest on runs that weren't added for it."]}}